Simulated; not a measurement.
{"formula": "Ce4PaO10", "space_group": "I4/mmm", "property": "magnetic ground state among collinear orders", "method": {"name": "r²SCAN", "program": "dft", "known_error": "On compounds of Ce, Yb and the actinides in our tests, it told rightly whether a magnet has a net moment or is an antiferromagnet in 29 of 41, and gave moments to 30 of 43 that have no magnetic order. Its competing phases and elements may have used any of our builds. Put on one zero, their energies agreed within 0.13 meV per atom in nine of ten, but about one magnetic run in fifty ended in another state."}, "notes": ["The moments are spins alone, and a site's is that within a sphere whose radius is about 0.4 of its atom's shortest bond.", "A label such as Ce1 counts that element's sites, in the structure's order.", "The values with spin–orbit coupling rest on a further run, with no atom moved and the spins started along c. All the others leave it out.", "The polarisation is averaged over about 0.1 eV.", "Few compounds of Pa have been made, so a missing competing phase is likelier than usual.", "r²SCAN leaves the 4f electron of trivalent Ce at the Fermi level, which can make an insulator a metal. A partly filled 4f shell has several states in r²SCAN, and a calculation can end in one that is up to 0.1 eV per atom above the lowest.", "Without a U, r²SCAN can turn an insulating oxide or halide with moments into a metal.", "r²SCAN can give a metal moments that are too large, or that the real one lacks, and can choose the wrong order.", "The moment on Ce is the spin alone, without the orbital moment, which opposes the spin and is usually larger."], "caution": "Some of these results are doubtful; see the notes after them.", "values": {"magnetic_order": "ferromagnetic", "kind_of_order_is_decided_in_this_method": false, "net_moment_μB_per_formula_unit": 1.0, "magnetisation_T": 0.057, "site_moments_μB": {"Ce1": 0.14, "Ce2": 0.38}, "spin_polarisation_at_fermi_level_percent": 100, "whole_band_gap_of_the_insulating_spin_eV": 2.63, "with_spin_orbit": {"sizes_of_spin_moments_μB": {"Ce": {"from": 0.11, "to": 0.35}}, "net_spin_moment_μB_per_formula_unit": 0.91}, "without_it_on_the_same_k_points": {"sizes_of_spin_moments_μB": {"Ce": {"from": 0.14, "to": 0.38}}, "net_spin_moment_μB_per_formula_unit": 1.0}, "list_of_orders_from_another_structure_or_filling": [{"order": "parallel spins", "energy_meV_per_magnetic_atom": 0}, {"order": "spins opposed in none of the Ce2–Ce2 pairs at 3.85 Å, none at 5.63 Å and all at 8.51 Å", "energy_meV_per_magnetic_atom": 2.2}, {"order": "spins opposed in none of the Ce2–Ce2 pairs at 3.85 Å, all at 5.63 Å and all at 8.51 Å", "energy_meV_per_magnetic_atom": 2.4}, {"order": "spins opposed in half of the Ce2–Ce2 pairs at 3.85 Å, all at 5.63 Å and half at 8.51 Å", "energy_meV_per_magnetic_atom": 5.0}, {"order": "spins opposed in all of the Ce2–Ce2 pairs at 3.85 Å, none at 5.63 Å and half at 8.51 Å", "energy_meV_per_magnetic_atom": 24}]}, "structure": {"cell": {"a": 3.848, "c": 27.384}, "sites": [["Ce", "4e", 0, 0, 0.2007], ["Ce", "4e", 0, 0, 0.3972], ["Pa", "2a", 0, 0, 0], ["O", "4d", 0, 0.5, 0.25], ["O", "8g", 0, 0.5, 0.0467], ["O", "8g", 0, 0.5, 0.1497]], "relaxed_in": "r²SCAN", "starting_structure": "a guess, made by putting other elements into another crystal's structure, and relaxing or resizing it with learned potentials"}, "ground_state": {"method": "r²SCAN", "program": "dft", "energy_above_hull_meV_per_atom": 15}, "notes_on_the_results": {"notes": ["By their coarse meshes of k-points, the list's energies can be several meV off.", "The runs in the list of orders had another structure, spin state or filling of the orbitals than the ground state, so their energies don't measure the coupling of its spins.", "The crystal lies 15 meV per atom above another structure of this formula, one built by analogy in space group C2/m.", "The magnetic order is undecided, since the lowest states are too close to rank with confidence. One of them has opposed spins and no net moment, and the values are for another.", "This is the lowest state found from 19 collinear starts. The list's distances and energies, per magnetic atom, are from rougher runs with fewer k-points, on one structure close to the final one. With the two compared states relaxed and with the full k-points, the best other state lies 2.6 meV per magnetic atom higher. The list leaves out further states, from +24 up. The atoms that count as magnetic here are half of the Ce.", "Parallel spins gain 22 meV per magnetic atom on leaving the crystal's symmetry, under which the electrons share a degenerate level's orbitals equally. That comes from filling some of those orbitals rather than others, together with the distortion, and mostly from the filling if the atoms hardly move.", "Spin–orbit coupling, which the search of orders leaves out, splits an f shell's levels by itself, so the real crystal may gain nothing by distorting.", "The ground state's Fermi level lies about 0.2 eV above a gap of about 2.3 eV, with 1 electron between them for every 15 atoms. It is a half-metal, with its gap in the minority spin.", "Spin–orbit coupling takes the ground state's density of states at the Fermi level from 0.60 to 0.80 per eV per atom. So large a change may come from a sharp peak, and is then unreliable."]}}